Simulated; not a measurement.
{"formula": "Fr2RbIrF6", "space_group": "Fm-3m", "property": "Bader charges", "method": {"name": "r²SCAN, with Bader's analysis of the density", "program": "our DFT code", "known_error": "In our tests on over 100 crystals, our DFT code's and VASP's mean charges of an element differed by 0.01 e in the median, and by about 0.3 e at most, in perchlorates, where our DFT code's match a calculation with all the electrons."}, "notes": ["A Bader charge is not an oxidation state: in a salt it's usually smaller, and in an alloy it also counts how the atoms share the space.", "Our own script averages the atoms' charges, and gives any maximum of the density on a bond between two like atoms of a non-metal or metalloid to those atoms.", "The values leave out spin–orbit coupling.", "The remaining notes are on the crystal's structure and ground state.", "Nearly all the compounds of Fr from which the hull is built are copies of like elements' compounds, so a missing competing phase is likelier than usual.", "In our tests on compounds of Rh, Ir, Pd, Pt or Au with oxygen or a halogen, the gap in r²SCAN was typically 30 to 50% narrower than HSE06's, which may itself be too wide.", "With spin–orbit coupling a gap in r²SCAN is usually too narrow, so it needn't be nearer the real one than the gap without."], "values": {"mean_charges_e": {"Fr": 0.94, "Rb": 0.9, "Ir": 1.7, "F": -0.75}, "mean_basin_volumes_Å3": {"Fr": 38.8, "Rb": 23.2, "Ir": 13.7, "F": 15.1}}, "structure": {"cell": {"a": 9.364}, "sites": [["Fr", "8c", 0.25, 0.25, 0.25], ["Rb", "4a", 0, 0, 0], ["Ir", "4b", 0.5, 0.5, 0.5], ["F", "24e", 0.2844, 0, 0]], "relaxed_in": "r²SCAN", "starting_structure": "a guess, made by putting other elements into another crystal's structure, with its cell estimated from like compounds, by learned potentials and a fit to DFT's volumes"}, "ground_state": {"method": "r²SCAN", "program": "our DFT code", "energy_above_hull_meV_per_atom": 0, "magnetic_order": "none"}, "run_times": {"this_property": ["Our DFT code, r²SCAN single point with Bader charges (10 atoms, 6×6×6 k-mesh): 12 s on 4 vCPUs (Intel Xeon)."]}}